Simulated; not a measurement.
{"material": "R-3m CuAlO₂(01-12) on R-3m Al₄C₃(0001)", "family": "junctions of semiconductors and insulators", "design": {"substrate": "Al4C3", "film": "CuAlO2", "fit": 1}, "method": "One abrupt interface between two stoichiometric slabs in vacuum, at 0 K, with the film strained to the substrate. Indices are on the axes of each space group's standard setting. Each crystal was relaxed beforehand in r²SCAN+rVV10 in VASP. The learned potential PET-MAD ranked its faces and endings, and with D3 chose the arrangement, and but for magnetic metals and some other magnets set the film's thinning and inner displacements and each slab's far face, which DFT holds as they are. r²SCAN+rVV10 in our DFT code (PAW, 480 eV, dipole correction) relaxed up to 6 Å on each side of the interface, and the same atoms of each slab alone, for up to three pairs of endings. The values are those of the pair with the highest work of separation less the cost of its two cuts, which is the potential's less what the bare slabs gain in DFT. Band edges are those of the unstrained bulk crystals in HSE06, plus any spin–orbit shift from r²SCAN in VASP, lined up by the atoms' potentials in each slab's middle, and followed to the interface along any field there.", "check_against_measurements": {"summary": "The valence offsets were compared with published measurements on 103 pairs, whatever face was measured, and the conduction offsets on 40, many of them derived from measured gaps. They were 0.91 and 0.93 eV off (root mean square). Half of the valence offsets were within 0.38 eV, but 19 missed by over 1 eV, and the worst by 3.9 eV. Sorted afterwards, those with a face that is said to be made neutral by a partly filled plane, or with a warning of a field, did no better than predicting no change, and those with a gap of over 6 eV were about 1.2 eV off. The work and the dipole are unchecked. About a fifth of the library was added after this comparison: most of its magnets, ordered alloys and semimetals, every crystal of over 24 atoms, and those with Pr, Nd or a noble gas.", "properties": {"valence offset": {"bar": "missed, with a mean error in a change of 0.92 eV, against a bar of 0.35 and 1.76 for predicting no change", "least_change_taken_as_resolved": "0.95 eV"}, "conduction offset": {"bar": "missed, with a mean error in a change of 0.70 eV, against a bar of 0.35 and 1.42 for predicting no change", "least_change_taken_as_resolved": "0.95 eV"}}}, "known_limit": "Our DFT code often warns that a k-mesh, which is shifted off Γ, lacks the crystal's symmetry. For 107 bulk crystals with that warning, the HSE06 gaps were within 0.1 eV of VASP's. Its effect on the slabs is untested.", "warnings": ["Nothing tests how far the two crystals would react in time, or whether this interface could be grown. Other faces, endings or oxygen contents can give very different values."], "substrate": {"formula": "Al4C3", "space_group": "R-3m", "lattice_lengths_A": [3.33, 3.33, 24.898], "face": "(0001)", "cells_in_the_ending": 1, "outer_planes_before_relaxing": "Al, C at 0.3 Å, Al at 2.2 Å", "on_the_relaxed_bare_face": "each element's outermost atom lies at a depth of 0.0 Å for Al and 0.2 Å for C", "hse06_gap_eV": 2.14, "r2scan_rvv10_gap_without_spin_orbit_coupling_eV": 1.67, "spin_orbit_coupling_included": false, "bare_ionisation_energy_eV": 4.65, "bare_electron_affinity_eV": 2.51}, "film": {"formula": "CuAlO2", "space_group": "R-3m", "lattice_lengths_A": [2.834, 2.834, 16.945], "face": "(01-12)", "cells_in_the_ending": 1, "outer_planes_before_relaxing": "O, CuAl at 0.5 Å, O at 1.0 Å, O at 2.4 Å", "on_the_relaxed_bare_face": "each element's outermost atom lies at a depth of 0.0 Å for O, 0.5 Å for Cu and 0.6 Å for Al", "note": "The lattice lengths are the unstrained crystal's, and the bare levels the strained film's.", "hse06_gap_eV": 3.5, "r2scan_rvv10_gap_without_spin_orbit_coupling_eV": 2.24, "spin_orbit_coupling_included": true, "bare_ionisation_energy_eV": 5.96, "bare_electron_affinity_eV": 2.47}, "fit": "4 cells of CuAlO₂(01-12) on 7 of Al₄C₃(0001), with [2-1-10] along [10-10], in 67.2 Å² and 275 atoms; the film is strained by +1.8% and −0.9% in the plane and +0.0% along its normal", "values": {"valence_offset_eV": -1.55, "conduction_offset_eV": -0.19, "work_of_separation_J_per_m2": 0.95, "shortest_distance_across_A": 1.93, "interface_dipole_eV": -0.23, "alignment": "staggered (type II), with the lower conduction edge in CuAlO₂ and the higher valence edge in Al₄C₃"}, "standard_errors": {}, "definitions": {"valence_offset_eV": "The film's valence edge less the substrate's.", "conduction_offset_eV": "The film's conduction edge less the substrate's.", "work_of_separation_J_per_m2": "The energy to part the interface into two relaxed slabs, with the film still strained.", "shortest_distance_across_A": "The shortest distance between an atom of the substrate and one of the film.", "interface_dipole_eV": "How far joining raises the film's levels against the substrate's, from where a common vacuum level puts them."}, "search": ["the learned potential PET-MAD, with D3's dispersion, relaxed 32 placings, and has a work of separation of 0.95 J/m² for this one", "Al₄C₃ ends, before relaxing and in one cell of its face, in Al, C at 0.3 Å, Al at 2.2 Å", "CuAlO₂ ends, before relaxing and in one cell of its face, in O, CuAl at 0.5 Å, O at 1.0 Å, O at 2.4 Å"], "other_endings": [], "bonding": "shortest distance across 1.93 Å (O–Al, the film's atom first); contacts within 1.17 times their covalent radii and 0.7 Å of both atoms' shortest: O–Al 4.5 per nm² at 1.93–2.03 Å, Cu–Al 3.0 per nm² at 2.68–2.72 Å", "structure": {"cell_A": [[0.0, 5.768, 0.0], [-11.656, -2.884, 0.0], [0.0, 0.0, 56.0]], "symbols": "Al C Al C Al C Al Al C Al C Al C Al Al C Al C Al C Al Al C Al C Al C Al Al C Al C Al C Al Al C Al C Al C Al Al C Al C Al C Al Al C Al C Al C Al Al C Al C Al C Al Al C Al C Al C Al Al C Al C Al C Al Al C Al C Al C Al Al C Al C Al C Al Al C Al C Al C Al Al C Al C Al C Al Al C Al C Al C Al Al C Al C Al C Al Al C Al C Al C Al Al C Al C Al C Al Al C Al C Al C Al Al C Al C Al C Al O Cu Al O O Cu Al O O Cu Al O O Cu Al O O Cu Al O O Cu Al O O Cu Al O O Cu Al O O Cu Al O O Cu Al O O Cu Al O O Cu Al O O Cu Al O O Cu Al O O Cu Al O O Cu Al O O Cu Al O O Cu Al O O Cu Al O O Cu Al O O Cu Al O O Cu Al O O Cu Al O O Cu Al O O Cu Al O O Cu Al O O Cu Al O O Cu Al O O Cu Al O O Cu Al O O Cu Al O O Cu Al O", "substrate_atoms": 147, "positions_from_the_learned_potential_A": [[-9.99, 1.92, 6.75], [-9.99, -0.01, 6.98], [-9.99, -0.0, 8.92], [-9.99, 1.92, 9.93], [-8.32, 0.96, 10.91], [-8.33, 0.96, 12.82], [-9.99, 1.92, 13.16], [-8.33, 0.96, 14.98], [-9.99, 1.92, 15.31], [-9.99, 1.92, 17.23], [-8.33, 0.96, 18.22], [-8.33, 2.88, 19.21], [-8.33, 2.88, 21.12], [-8.33, 0.96, 21.46], [-6.66, 0.0, 23.28], [-8.33, 0.96, 23.61], [-8.32, 0.95, 25.53], [-9.97, 0.0, 26.5], [-10.02, 1.93, 27.5], [-10.01, 1.93, 29.42], [-11.62, -2.82, 29.82], [-6.66, 1.92, 6.75], [-6.66, -0.01, 6.98], [-6.66, -0.0, 8.92], [-6.66, 1.92, 9.93], [-4.99, 0.96, 10.91], [-5.0, 0.96, 12.82], [-6.66, 1.92, 13.16], [-5.0, 0.96, 14.98], [-6.66, 1.92, 15.31], [-6.66, 1.92, 17.23], [-5.0, 0.96, 18.22], [-5.0, 2.88, 19.21], [-5.0, 2.88, 21.12], [-5.0, 0.96, 21.46], [-3.33, 0.0, 23.28], [-5.0, 0.96, 23.61], [-5.0, 0.98, 25.52], [-6.67, 0.01, 26.5], [-6.66, 1.92, 27.52], [-6.71, 1.94, 29.44], [-8.37, 2.89, 29.6], [-8.33, -0.97, 6.75], [-8.33, 2.88, 6.98], [-8.32, 2.88, 8.92], [-8.33, -0.96, 9.93], [-6.66, 3.84, 10.91], [-6.66, 3.85, 12.82], [-8.33, -0.96, 13.16], [-6.66, 3.85, 14.98], [-8.33, -0.96, 15.31], [-8.33, -0.96, 17.23], [-6.66, 3.85, 18.22], [-6.66, -0.0, 19.21], [-6.66, -0.0, 21.12], [-6.66, 3.85, 21.46], [-5.0, 2.88, 23.28], [-6.66, 3.85, 23.61], [-6.68, 3.84, 25.53], [-8.33, 2.9, 26.53], [-8.28, -0.92, 27.57], [-8.27, -0.93, 29.57], [-10.03, 0.01, 29.69], [-3.33, 1.92, 6.75], [-3.33, -0.01, 6.98], [-3.33, -0.0, 8.92], [-3.33, 1.92, 9.93], [-1.66, 0.96, 10.91], [-1.67, 0.96, 12.82], [-3.33, 1.92, 13.16], [-1.67, 0.96, 14.98], [-3.33, 1.92, 15.31], [-3.33, 1.92, 17.23], [-1.67, 0.96, 18.22], [-1.67, 2.88, 19.21], [-1.67, 2.88, 21.12], [-1.67, 0.96, 21.46], [-0.0, 0.0, 23.28], [-1.67, 0.96, 23.61], [-1.69, 0.96, 25.53], [-3.31, 0.01, 26.51], [-3.4, 1.94, 27.54], [-3.38, 1.93, 29.5], [-5.08, 2.95, 29.87], [-5.0, -0.97, 6.75], [-5.0, 2.88, 6.98], [-4.99, 2.88, 8.92], [-5.0, -0.96, 9.93], [-3.33, 3.84, 10.91], [-3.33, 3.85, 12.82], [-5.0, -0.96, 13.16], [-3.33, 3.85, 14.98], [-5.0, -0.96, 15.31], [-5.0, -0.96, 17.23], [-3.33, 3.85, 18.22], [-3.33, -0.0, 19.21], [-3.33, -0.0, 21.12], [-3.33, 3.85, 21.46], [-1.67, 2.88, 23.28], [-3.33, 3.85, 23.61], [-3.3, 3.84, 25.53], [-5.0, 2.87, 26.48], [-4.99, -0.99, 27.44], [-4.96, -0.98, 29.31], [-6.52, 0.04, 29.75], [-0.0, 1.92, 6.75], [-0.0, 5.76, 6.98], [-11.65, 2.88, 8.92], [-0.0, 1.92, 9.93], [-9.99, -1.93, 10.91], [-9.99, -1.92, 12.82], [-0.0, 1.92, 13.16], [-9.99, -1.92, 14.98], [-11.66, -0.96, 15.31], [-11.66, -0.96, 17.23], [-9.99, -1.92, 18.22], [-9.99, -0.0, 19.21], [-9.99, -0.0, 21.12], [-9.99, -1.92, 21.46], [-8.33, 2.88, 23.28], [-9.99, -1.92, 23.61], [-9.96, -1.91, 25.53], [-0.01, 5.76, 26.48], [-11.64, -0.98, 27.43], [-0.01, 1.92, 29.31], [-1.67, 2.87, 29.53], [-1.67, 4.8, 6.75], [-1.67, 2.88, 6.98], [-1.66, 2.88, 8.92], [-1.67, 4.8, 9.93], [-11.66, 0.96, 10.91], [-0.0, 3.85, 12.82], [-1.67, 4.81, 13.16], [-0.0, 3.85, 14.98], [-1.67, 4.81, 15.31], [-1.67, 4.81, 17.23], [-0.0, 3.85, 18.22], [-0.0, 5.77, 19.21], [-0.0, 5.77, 21.12], [-0.0, 3.85, 21.46], [-9.99, 0.0, 23.28], [-11.66, 0.96, 23.61], [-0.01, 3.87, 25.52], [-1.68, 2.9, 26.53], [-1.62, 4.84, 27.56], [-1.64, 4.81, 29.54], [-3.34, -0.01, 29.62], [-7.04, -1.19, 49.25], [-8.81, -1.2, 48.75], [-6.09, 0.25, 48.68], [-4.8, 4.57, 48.31], [-6.34, 0.25, 46.86], [-8.12, 0.25, 46.37], [-5.19, -1.19, 46.4], [-4.07, 0.25, 45.88], [-5.66, -1.19, 44.55], [-7.44, -1.2, 44.03], [-4.53, 0.25, 44.04], [-9.21, -1.2, 43.51], [-4.99, 0.26, 42.2], [-6.76, 0.25, 41.68], [-9.68, -1.19, 41.68], [-8.54, 0.24, 41.15], [-4.31, 4.58, 39.85], [-6.09, -1.2, 39.32], [-9.0, 0.25, 39.32], [-7.86, -1.2, 38.8], [-9.46, 0.26, 37.49], [-5.41, 0.25, 36.96], [-8.32, -1.19, 36.96], [-7.19, 0.25, 36.42], [-8.78, -1.2, 35.11], [-4.74, 4.57, 34.62], [-7.66, 0.25, 34.6], [-6.52, -1.2, 34.1], [-8.1, 0.25, 32.74], [-9.89, 0.27, 32.36], [-6.92, -1.21, 32.29], [-5.92, 0.21, 31.7], [-1.21, 4.58, 49.25], [-2.98, 4.57, 48.75], [-0.26, 0.25, 48.68], [-10.63, 1.69, 48.31], [-0.52, 0.25, 46.86], [-2.29, 0.25, 46.37], [-11.02, 1.69, 46.4], [-9.89, 3.13, 45.88], [-11.49, 1.69, 44.55], [-1.61, 4.57, 44.03], [-10.35, 3.13, 44.04], [-3.39, 4.57, 43.51], [-10.82, -2.63, 42.2], [-0.93, 0.25, 41.68], [-3.85, 4.58, 41.68], [-2.71, 0.24, 41.15], [-10.14, 1.7, 39.85], [-0.26, 4.57, 39.32], [-3.17, 0.25, 39.32], [-2.03, 4.57, 38.8], [-3.64, 0.26, 37.49], [-11.24, -2.64, 36.96], [-2.5, 4.58, 36.96], [-1.36, 0.25, 36.44], [-2.97, 4.57, 35.12], [-10.57, 1.71, 34.61], [-1.84, 0.24, 34.61], [-0.7, 4.6, 34.1], [-2.27, 0.27, 32.7], [-4.09, 0.26, 32.22], [-1.09, 4.56, 32.23], [-0.02, 0.24, 31.73], [-7.04, 1.69, 49.25], [-8.81, 1.69, 48.75], [-6.09, 3.13, 48.68], [-4.8, 1.69, 48.31], [-6.34, 3.13, 46.86], [-8.12, 3.13, 46.37], [-5.19, 1.69, 46.4], [-4.07, 3.13, 45.88], [-5.66, 1.69, 44.55], [-7.44, 1.69, 44.03], [-4.53, 3.13, 44.04], [-9.21, 1.68, 43.51], [-4.99, 3.14, 42.2], [-6.76, 3.13, 41.68], [-9.68, 1.69, 41.68], [-8.54, 3.13, 41.15], [-4.31, 1.7, 39.85], [-6.09, 1.69, 39.32], [-9.0, 3.13, 39.32], [-7.86, 1.68, 38.8], [-9.46, 3.14, 37.49], [-5.41, 3.13, 36.96], [-8.32, 1.69, 36.96], [-7.19, 3.13, 36.43], [-8.79, 1.69, 35.11], [-4.73, 1.69, 34.61], [-7.65, 3.12, 34.61], [-6.51, 1.69, 34.08], [-8.06, 3.11, 32.67], [-9.86, 3.08, 32.21], [-6.87, 1.7, 32.23], [-5.76, 3.14, 31.76], [-1.21, 1.69, 49.25], [-2.98, 1.69, 48.75], [-0.26, 3.13, 48.68], [-10.63, -1.19, 48.31], [-0.52, 3.13, 46.86], [-2.29, 3.13, 46.37], [-11.02, -1.19, 46.4], [-9.89, 0.25, 45.88], [-11.49, -1.19, 44.55], [-1.61, 1.69, 44.03], [-10.35, 0.25, 44.04], [-3.39, 1.68, 43.51], [-10.82, 0.26, 42.2], [-0.93, 3.13, 41.68], [-3.85, 1.69, 41.68], [-2.71, 3.13, 41.15], [-10.14, -1.18, 39.85], [-0.26, 1.69, 39.32], [-3.17, 3.13, 39.32], [-2.03, 1.68, 38.8], [-3.64, 3.14, 37.49], [-11.24, 0.25, 36.96], [-2.5, 1.69, 36.96], [-1.36, 3.13, 36.43], [-2.96, 1.69, 35.12], [-10.56, -1.21, 34.65], [-1.81, 3.14, 34.61], [-0.68, 1.67, 34.14], [-2.24, 3.12, 32.73], [-4.03, 3.14, 32.39], [-0.99, 1.7, 32.33], [-11.64, 0.26, 31.89]], "relaxed_positions_A": [[-9.99, 1.92, 6.75], [-9.99, -0.01, 6.98], [-9.99, -0.0, 8.92], [-9.99, 1.92, 9.93], [-8.32, 0.96, 10.91], [-8.33, 0.96, 12.82], [-9.99, 1.92, 13.16], [-8.33, 0.96, 14.98], [-9.99, 1.92, 15.31], [-9.99, 1.92, 17.23], [-8.33, 0.96, 18.22], [-8.33, 2.88, 19.21], [-8.33, 2.88, 21.12], [-8.33, 0.96, 21.46], [-6.66, 0.0, 23.28], [-8.33, 0.96, 23.61], [-8.32, 0.94, 25.53], [-9.96, -0.0, 26.52], [-10.01, 1.92, 27.51], [-10.01, 1.93, 29.43], [-11.62, -2.82, 29.82], [-6.66, 1.92, 6.75], [-6.66, -0.01, 6.98], [-6.66, -0.0, 8.92], [-6.66, 1.92, 9.93], [-4.99, 0.96, 10.91], [-5.0, 0.96, 12.82], [-6.66, 1.92, 13.16], [-5.0, 0.96, 14.98], [-6.66, 1.92, 15.31], [-6.66, 1.92, 17.23], [-5.0, 0.96, 18.22], [-5.0, 2.88, 19.21], [-5.0, 2.88, 21.12], [-5.0, 0.96, 21.46], [-3.33, 0.0, 23.28], [-5.0, 0.96, 23.61], [-5.0, 0.98, 25.52], [-6.67, -0.0, 26.51], [-6.67, 1.92, 27.53], [-6.71, 1.93, 29.45], [-8.37, 2.89, 29.61], [-8.33, -0.97, 6.75], [-8.33, 2.88, 6.98], [-8.32, 2.88, 8.92], [-8.33, -0.96, 9.93], [-6.66, 3.84, 10.91], [-6.66, 3.85, 12.82], [-8.33, -0.96, 13.16], [-6.66, 3.85, 14.98], [-8.33, -0.96, 15.31], [-8.33, -0.96, 17.23], [-6.66, 3.85, 18.22], [-6.66, 0.0, 19.21], [-6.66, 0.0, 21.12], [-6.66, 3.85, 21.46], [-5.0, 2.88, 23.28], [-6.66, 3.85, 23.61], [-6.68, 3.84, 25.53], [-8.32, 2.9, 26.54], [-8.28, -0.92, 27.59], [-8.27, -0.94, 29.59], [-10.03, 0.01, 29.72], [-3.33, 1.92, 6.75], [-3.33, -0.01, 6.98], [-3.33, -0.0, 8.92], [-3.33, 1.92, 9.93], [-1.66, 0.96, 10.91], [-1.67, 0.96, 12.82], [-3.33, 1.92, 13.16], [-1.67, 0.96, 14.98], [-3.33, 1.92, 15.31], [-3.33, 1.92, 17.23], [-1.67, 0.96, 18.22], [-1.67, 2.88, 19.21], [-1.67, 2.88, 21.12], [-1.67, 0.96, 21.46], [0.0, 0.0, 23.28], [-1.67, 0.96, 23.61], [-1.69, 0.95, 25.53], [-3.31, 0.01, 26.52], [-3.39, 1.94, 27.55], [-3.38, 1.94, 29.52], [-5.08, 2.95, 29.86], [-5.0, -0.97, 6.75], [-5.0, 2.88, 6.98], [-4.99, 2.88, 8.92], [-5.0, -0.96, 9.93], [-3.33, 3.84, 10.91], [-3.33, 3.85, 12.82], [-5.0, -0.96, 13.16], [-3.33, 3.85, 14.98], [-5.0, -0.96, 15.31], [-5.0, -0.96, 17.23], [-3.33, 3.85, 18.22], [-3.33, 0.0, 19.21], [-3.33, 0.0, 21.12], [-3.33, 3.85, 21.46], [-1.67, 2.88, 23.28], [-3.33, 3.85, 23.61], [-3.29, 3.84, 25.53], [-5.01, 2.86, 26.5], [-4.98, -0.99, 27.44], [-4.95, -0.98, 29.31], [-6.51, 0.04, 29.76], [-0.0, 1.92, 6.75], [-0.0, 5.76, 6.98], [-11.65, 2.88, 8.92], [0.0, 1.92, 9.93], [-9.99, -1.93, 10.91], [-9.99, -1.92, 12.82], [0.0, 1.92, 13.16], [-9.99, -1.92, 14.98], [-11.66, -0.96, 15.31], [-11.66, -0.96, 17.23], [-9.99, -1.92, 18.22], [-9.99, 0.0, 19.21], [-9.99, 0.0, 21.12], [-9.99, -1.92, 21.46], [-8.33, 2.88, 23.28], [-9.99, -1.92, 23.61], [-9.95, -1.92, 25.53], [-0.01, 5.75, 26.49], [-11.64, -0.99, 27.44], [-0.0, 1.92, 29.32], [-1.66, 2.87, 29.55], [-1.67, 4.8, 6.75], [-1.67, 2.88, 6.98], [-1.66, 2.88, 8.92], [-1.67, 4.8, 9.93], [-11.66, 0.96, 10.91], [0.0, 3.85, 12.82], [-1.67, 4.81, 13.16], [0.0, 3.85, 14.98], [-1.67, 4.81, 15.31], [-1.67, 4.81, 17.23], [0.0, 3.85, 18.22], [0.0, 5.77, 19.21], [0.0, 5.77, 21.12], [0.0, 3.85, 21.46], [-9.99, 0.0, 23.28], [-11.66, 0.96, 23.61], [-0.02, 3.87, 25.52], [-1.68, 2.9, 26.53], [-1.63, 4.84, 27.57], [-1.64, 4.81, 29.57], [-3.34, -0.01, 29.65], [-7.03, -1.19, 49.25], [-8.8, -1.19, 48.74], [-6.08, 0.25, 48.67], [-4.79, 4.58, 48.3], [-6.34, 0.25, 46.85], [-8.11, 0.25, 46.36], [-5.18, -1.19, 46.39], [-4.06, 0.25, 45.87], [-5.65, -1.19, 44.55], [-7.43, -1.19, 44.02], [-4.52, 0.25, 44.03], [-9.21, -1.2, 43.5], [-4.98, 0.26, 42.19], [-6.75, 0.25, 41.67], [-9.67, -1.19, 41.67], [-8.53, 0.24, 41.15], [-4.31, 4.59, 39.84], [-6.08, -1.19, 39.31], [-8.99, 0.25, 39.31], [-7.85, -1.2, 38.79], [-9.46, 0.26, 37.48], [-5.4, 0.25, 36.95], [-8.32, -1.19, 36.95], [-7.18, 0.25, 36.42], [-8.78, -1.2, 35.11], [-4.74, 4.58, 34.6], [-7.65, 0.26, 34.59], [-6.52, -1.2, 34.09], [-8.11, 0.26, 32.74], [-9.92, 0.28, 32.39], [-6.94, -1.21, 32.27], [-5.93, 0.21, 31.7], [-1.2, 4.58, 49.25], [-2.98, 4.57, 48.74], [-0.25, 0.25, 48.67], [-10.62, 1.69, 48.3], [-0.51, 0.25, 46.85], [-2.29, 0.25, 46.36], [-11.01, 1.69, 46.39], [-9.89, 3.13, 45.87], [-11.48, 1.69, 44.55], [-1.6, 4.58, 44.02], [-10.35, 3.14, 44.03], [-3.38, 4.57, 43.5], [-10.81, -2.62, 42.19], [-0.93, 0.25, 41.67], [-3.84, 4.58, 41.67], [-2.7, 0.24, 41.15], [-10.13, 1.7, 39.84], [-0.25, 4.58, 39.31], [-3.16, 0.25, 39.31], [-2.02, 4.57, 38.79], [-3.63, 0.26, 37.48], [-11.23, -2.63, 36.95], [-2.49, 4.58, 36.95], [-1.35, 0.25, 36.44], [-2.97, 4.58, 35.12], [-10.57, 1.72, 34.6], [-1.84, 0.25, 34.6], [-0.7, 4.6, 34.1], [-2.29, 0.27, 32.71], [-4.11, 0.25, 32.25], [-1.11, 4.57, 32.21], [-0.03, 0.25, 31.74], [-7.03, 1.69, 49.25], [-8.8, 1.69, 48.74], [-6.08, 3.14, 48.67], [-4.79, 1.69, 48.3], [-6.34, 3.13, 46.85], [-8.11, 3.13, 46.36], [-5.18, 1.69, 46.39], [-4.06, 3.13, 45.87], [-5.65, 1.69, 44.55], [-7.43, 1.69, 44.02], [-4.52, 3.14, 44.03], [-9.21, 1.69, 43.5], [-4.98, 3.14, 42.19], [-6.75, 3.13, 41.67], [-9.67, 1.69, 41.67], [-8.53, 3.13, 41.15], [-4.31, 1.7, 39.84], [-6.08, 1.69, 39.31], [-8.99, 3.14, 39.31], [-7.85, 1.69, 38.79], [-9.46, 3.14, 37.48], [-5.4, 3.13, 36.95], [-8.32, 1.69, 36.95], [-7.18, 3.13, 36.43], [-8.79, 1.7, 35.11], [-4.73, 1.69, 34.6], [-7.64, 3.12, 34.59], [-6.5, 1.69, 34.07], [-8.08, 3.12, 32.68], [-9.89, 3.1, 32.26], [-6.88, 1.7, 32.21], [-5.78, 3.15, 31.76], [-1.2, 1.69, 49.25], [-2.98, 1.69, 48.74], [-0.25, 3.14, 48.67], [-10.62, -1.19, 48.3], [-0.51, 3.13, 46.85], [-2.29, 3.13, 46.36], [-11.01, -1.19, 46.39], [-9.89, 0.25, 45.87], [-11.48, -1.19, 44.55], [-1.6, 1.69, 44.02], [-10.35, 0.25, 44.03], [-3.38, 1.69, 43.5], [-10.81, 0.26, 42.19], [-0.93, 3.13, 41.67], [-3.84, 1.69, 41.67], [-2.7, 3.13, 41.15], [-10.13, -1.18, 39.84], [-0.25, 1.69, 39.31], [-3.16, 3.14, 39.31], [-2.02, 1.69, 38.79], [-3.63, 3.14, 37.48], [-11.23, 0.25, 36.95], [-2.49, 1.69, 36.95], [-1.35, 3.14, 36.43], [-2.96, 1.7, 35.12], [-10.56, -1.21, 34.63], [-1.81, 3.15, 34.6], [-0.68, 1.67, 34.14], [-2.26, 3.12, 32.74], [-4.06, 3.15, 32.41], [-1.0, 1.7, 32.34], [-11.67, 0.27, 31.89]], "largest_force_eV_per_A": 0.054}, "run_times": ["structure search with the learned potential PET-MAD and D3 (275 atoms): 487 s on 16 vCPUs (AMD EPYC).", "r²SCAN+rVV10 potentials and edges of a bulk crystal in our DFT code, 2 runs (4 to 7 atoms): 5 s each on 16 vCPUs (AMD EPYC).", "HSE06 band edges of a bulk crystal in our DFT code, 2 runs (4 to 7 atoms): 6 to 17 s each on 16 vCPUs (AMD EPYC).", "r²SCAN+rVV10 relaxation of a slab in our DFT code, 3 runs (128 to 275 atoms): 124 to 1,349 s each on 16 vCPUs (Intel Xeon).", "r²SCAN+rVV10 single point of a slab in our DFT code, 3 runs (128 to 275 atoms): 72 to 994 s each on 16 vCPUs (Intel Xeon)."]}